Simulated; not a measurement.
{"reaction": "ScBr3 + Si2H6 → ScHBr2 + SiH3SiH2Br", "what": "Exchange of ligands in the gas: Br on Sc changes places with H on the Si of Si2H6.", "about": "One reaction of two uncharged molecules in the gas. The first is a precursor for atomic layer or chemical vapour deposition, a fragment of one or the product of its earlier exchanges, and the other a co-reactant, etchant, by-product or radical that it may meet. Such reactions run where doses overlap, and are only analogues of those on a surface. The reaction was listed by rule, so the same pair may react faster in another way, and its molecules may never have been made. Each is taken as a monomer, though some, such as BH3 and many of Al's, dimerise. Formulas show which atoms are joined, and no multiple bonds.", "method": {"program": "PySCF 2.15.1, in Gaussian basis sets with density fitting. Elements beyond Kr have scalar-relativistic core potentials, and lighter ones no relativity.", "search": "The learned potential OrbMol-v2 searched each molecule's shapes, conformers and spins. It sought the path from random guesses with the bonds half made, and by drawing the free molecules together, and followed each saddle down on both sides. Isomers of one complex are taken to interconvert freely.", "structures": "The lowest few forms of each molecule and the lowest path's saddles were relaxed in ωB97X-D3(BJ), in def2-TZVP with def2-SVP on C and H. So were that path's intermediates, and the reactants' complex and the deepest one where the potential binds them by over 34 kJ/mol, in one whole spin. That functional also gave the harmonic vibrations (by finite differences), the dipoles, the Mayer bond orders and the Hirshfeld charges, whose free atoms are spherical, spin-restricted Hartree–Fock ones.", "energies": "Single points on those structures in def2-TZVPD, with no counterpoise correction. ωB97M-V is the main method, and each molecule has the spin that is lowest in it. Open shells are unrestricted, and so is a singlet saddle, pair's complex or molecule with a partly filled d shell, where ωB97X-D3(BJ) finds that lower. Those states were tested for stability only in that functional, from which the others start. The d⁰ molecules of Cr, Ru and Os were tested too, unless a doubt says otherwise, but are taken as open shells only where all four functionals prefer that by 8 kJ/mol or more, since exact exchange favours it. Other singlet molecules are restricted and untested. r²SCAN has no exact exchange, and usually puts barriers too low. Spin–orbit coupling is left out, but for the levels of free O, OH and halogen atoms, which are from separate first-order PBE0 runs in our DFT code.", "CCSD(T)": "On restricted Hartree–Fock orbitals with a frozen core, in def2-TZVPP, plus MP2's change on going to def2-QZVPP. It isn't extrapolated to a complete basis. Transition metals' outer s and p shells, and the d shells of Ga to Br and In to I, are correlated in these valence bases with no counterpoise correction, which overbinds their saddles and complexes (by up to 26 kJ/mol, or 39%, in a few tests in MP2).", "thermal_terms": "Ideal gases at 1 bar, of rigid rotors with unscaled harmonic vibrations, each in one conformer. The entropy of modes under about 100 cm⁻¹ is damped by Grimme's formula. All the methods share these terms.", "rates": "Transition-state theory from the free reactants over each saddle, with Eckart's tunnelling. That is in series with their meeting, as hard spheres 5 Å across, and with the products' parting, by detailed balance with such a meeting (or for a single product, with its falling apart at kT/h). They're forward rates, in the limit of high pressure, with any complex in a steady state. An error of 10 kJ/mol changes one eightfold at 300 °C. The shared entropies' error can be tenfold too, and isn't in the spread."}, "known_errors": ["Against measurements on small molecules, ωB97M-V missed three of our five marks. Its reaction enthalpies are off by 7 kJ/mol on average (8%) in 27 cases with no transition metal, which passed, and by 20 (24%) in 14 with one, which missed. Its 16 rates of abstraction are off threefold on average, which passed. Its 12 other rates are off twentyfold, and their changes between like cases by 106%, which missed. The worst are its only two of transition metals: Ti(NMe2)4 with NH3 is ten million times too slow, for no known reason, and Fe(CO)4 with H2, which changes spin, 20,000 times too fast. Its 20 activation energies are off by 7 kJ/mol (42%), which missed. In that order CCSD(T), which lacks that Ti case, is off by 6%, 16%, elevenfold, eightfold and 21%. Four more cases have no calculated rate. Nearly all the rates are of silanes and germanes, and none is of Mo, W, Ru, Rh or Ir, nor of an exchange between centres, a silylation, an addition to an oxo or a transfer of O.", "In 47 random cases with a rate, most of them small, a separate search from other random starts gave one over ten times higher in 1 (2%), by 300,000 times, and over ten times lower in 2.", "DFT refines only the potential's lowest saddle for a stage, unless that fails. "], "molecules": {"ScBr3": {"spin": "singlet", "reacting_bonds": ["Sc–Br 2.41 Å, order 1.12"], "charges_e": ["Sc +0.59"], "dipole_D": 0.01, "symmetry_number": 6}, "Si2H6": {"spin": "singlet", "reacting_bonds": ["Si–H 1.49 Å, order 0.95"], "charges_e": ["Si +0.20"], "dipole_D": 0.0, "symmetry_number": 6}, "ScHBr2": {"spin": "singlet", "reacting_bonds": ["Sc–H 1.78 Å, order 0.97"], "charges_e": ["Sc +0.65"], "dipole_D": 0.44, "symmetry_number": 2}, "SiH3SiH2Br": {"spin": "singlet", "reacting_bonds": ["Si–Br 2.23 Å, order 1.11"], "charges_e": ["Si +0.22"], "dipole_D": 1.51, "symmetry_number": 1}}, "reaction_enthalpy_at_298_K_kJ_mol": {"ωB97M-V": 129.7, "PW6B95-D3(BJ)": 139.0, "PBE0-D3(BJ)": 137.6, "r²SCAN-D4": 145.6, "CCSD(T)": 143.9, "range": "15.9 kJ/mol, 11% of their mean size", "signs": "agree"}, "of_which_zero_point_kJ_mol": -4.9, "reaction_entropy_at_298_K_J_mol_K": 30.0, "ωB97M-V_reaction_free_energy_at_1_bar_kJ_mol": {"100 °C": 118.2, "200 °C": 114.6, "300 °C": 110.8, "400 °C": 106.9}, "paths": [{"whole_spin": "singlet", "tries": 64, "path": "The lowest found. A lower one may exist.", "stages": [{"no_barrier": "On the potential the free products can fall together into the reactants' complex with no barrier. ωB97X-D3(BJ) single points at 21 places on that approach, from +0 to -215 kJ/mol over those molecules in their lowest spins, show none over 4 kJ/mol, though one between two of them wouldn't show, and that functional and basis tend to bind more than ωB97M-V does."}], "lowest_complexes_found": [{"what": "the reactants' complex", "enthalpy_over_the_free_reactants_at_298_K_kJ_mol": {"ωB97M-V": -47.2, "PW6B95-D3(BJ)": -53.8, "PBE0-D3(BJ)": -52.4, "r²SCAN-D4": -47.5, "range": "6.6 kJ/mol, 13% of their mean size", "signs": "agree"}, "entropy_at_298_K_J_mol_K": -149.3, "parting": ["Sc–Br 2.44 Å, order 1.01", "Si–H 1.51 Å, order 0.79"], "forming": ["Sc–H 2.26 Å, order 0.16", "Si–Br 3.49 Å, order 0.03"], "other_bonds_between_the_two": ["Sc–Si 2.89 Å, order 0.29", "Sc–H 2.27 Å, order 0.16"], "charge_on_the_first_reactants_atoms_e": -0.21}]}], "rates": {"no_saddle": "The methods enter only by the reaction's free energy, so their agreement says nothing of the rate's error.", "°C": [100, 200, 300, 400], "log10_rate_constant_cm3_per_molecule_and_s": {"ωB97M-V": [-26.2, -22.2, -19.6, -17.8], "PW6B95-D3(BJ)": [-27.5, -23.2, -20.5, -18.5], "PBE0-D3(BJ)": [-27.3, -23.1, -20.3, -18.4], "r²SCAN-D4": [-28.4, -24.0, -21.1, -19.0], "CCSD(T)": [-28.1, -23.8, -20.9, -18.9], "range": [2.2, 1.8, 1.5, 1.2]}, "ωB97M-V_log10_chance_per_collision": [-16.7, -12.8, -10.2, -8.4], "ωB97M-V_limited_at_300_°C_by": "the products' parting, so this is only a ceiling, and the need to line up can make the real rate far lower"}, "run_times": ["search over shapes, conformers and spins, with the learned potential OrbMol-v2, 4 runs (4 to 8 atoms): 11 to 18 s each on 4 vCPUs (AMD EPYC, Intel Xeon).", "ωB97X-D3(BJ) relaxations and vibrations, and single points in four functionals, in PySCF (4 atoms): 132 s on 8 vCPUs (AMD EPYC).", "ωB97X-D3(BJ) relaxations and vibrations, and single points in four functionals, in PySCF, 3 runs (4 to 8 atoms): 60 to 182 s each on 4 vCPUs (AMD EPYC).", "search for a reaction's path, with the learned potential OrbMol-v2 (12 atoms): 202 s on 16 vCPUs (AMD EPYC).", "ωB97X-D3(BJ) single points along a path, in PySCF (12 atoms): 496 s on 8 vCPUs (AMD EPYC).", "ωB97X-D3(BJ) relaxation of a complex, its vibrations, and single points in four functionals, in PySCF (12 atoms): 1,376 s on 8 vCPUs (AMD EPYC).", "CCSD(T) in a triple-zeta basis, and MP2 in that and a quadruple-zeta one, in PySCF, 3 runs (4 to 8 atoms): 116 to 346 s each on 8 vCPUs (AMD EPYC, Intel Xeon).", "CCSD(T) in a triple-zeta basis, and MP2 in that and a quadruple-zeta one, in PySCF (8 atoms): 59 s on 4 vCPUs (AMD EPYC)."]}